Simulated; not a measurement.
{"material": "P-3m1 GeSb₄Te₇(0001) on C2/c SrSiO₃(10-1)", "family": "junctions of semiconductors and insulators", "design": {"substrate": "SrSiO3", "film": "GeSb4Te7", "fit": 1}, "method": "Our DFT code. r²SCAN+rVV10 with PAW at 480 eV and a dipole correction, on two stoichiometric slabs that meet at one interface, in vacuum. A metal's slab is about 12 Å thick, and another's about 18 to 22 Å, or less in the densest crystals. The learned potential PET-MAD, with D3, thins the strained film, relaxes each slab's far face, and searches the placings of a few stored endings. It moves a magnetic metal, and some other magnets, only as a whole, and those thin as a usual metal does. For up to three pairs of endings, DFT then relaxes up to 6 Å on each side of the interface, with the rest of the film rigid, and the same atoms of each slab alone. The values are those of the pair with the highest work of separation less the cost of its two cuts, which is the potential's less what the bare slabs gain in DFT. Band edges are the unstrained bulk crystals' in HSE06, plus spin–orbit shifts from r²SCAN in VASP where an element is as heavy as Cu (in a magnet, only with Se, Br, Te or I). They are lined up by the atoms' potentials in each slab's middle, and followed to the interface along any field there. Where a metal's carriers enter r²SCAN's own bands, they are read just behind the relaxed atoms. The crystals were relaxed once beforehand in VASP's r²SCAN+rVV10, and PET-MAD ranked their faces.", "check_against_measurements": {"summary": "The valence offsets were compared with published measurements on 103 pairs, whatever face was measured, and the conduction offsets on 40, many of them derived from measured gaps. They were 0.91 and 0.93 eV off (root mean square). Half of the valence offsets were within 0.38 eV, but 19 missed by over 1 eV, and the worst by 3.9 eV. Sorted afterwards, those with a face that is said to be made neutral by a partly filled plane, or with a warning of a field, did no better than predicting no change, and those with a gap of over 6 eV were about 1.2 eV off. The work and the dipole are unchecked. About a fifth of the library was added after this comparison: most of its magnets, ordered alloys and semimetals, every crystal of over 24 atoms, and those with Pr, Nd or a noble gas.", "properties": {"valence offset": {"bar": "missed, with a mean error in a change of 0.92 eV, against a bar of 0.35 and 1.76 for predicting no change", "least_change_taken_as_resolved": "0.95 eV"}, "conduction offset": {"bar": "missed, with a mean error in a change of 0.70 eV, against a bar of 0.35 and 1.42 for predicting no change", "least_change_taken_as_resolved": "0.95 eV"}}}, "no_result": "The band edges of bulk GeSb₄Te₇ couldn't be calculated, so no DFT was run on the interface. The electrons did not reach self-consistency.", "run_times": ["r²SCAN+rVV10 potentials and edges of a bulk crystal in our DFT code, 2 runs (12 to 30 atoms): 16 to 17 s each on 16 vCPUs (AMD EPYC).", "HSE06 band edges of a bulk crystal in our DFT code (30 atoms): 9 s on 60 vCPUs (AMD EPYC).", "HSE06 band edges of a bulk crystal in our DFT code (12 atoms): 36 s on 16 vCPUs (AMD EPYC).", "structure search with the learned potential PET-MAD and D3 (192 atoms): 337 s on 16 vCPUs (Intel Xeon)."]}